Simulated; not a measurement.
{"formula": "VNi2B4", "space_group": "Immm", "property": "orbital make-up of the electronic states", "method": {"name": "r²SCAN, with Löwdin's projections of the states", "program": "our DFT code", "known_error": "In our tests on 61 crystals, our DFT code and VASP agreed within 0.05 eV on a centre and 1 point on a share nine times in ten, but another choice of orbitals often changes a share by 10 to 60% of itself, and typically moves a centre by 0.1 eV, or by 0.3 for an early metal's d and 0.7 for a metal's p."}, "notes": ["Our DFT code projects the states on free atoms' orbitals, made orthogonal by Löwdin's method, and our own script averages over energy, so counts and shares are approximate.", "A shell's centre is the mean energy of the middle 80% of its filled states, over all its element's atoms, and its marks are the means around their 10% and 90% points. Its count includes its share of the bonds, so a formally empty shell has one too.", "Energies are from the Fermi level, and states are counted down to −12 eV, or −17 for V 3d and B 2p. A shell may have gaps between its marks, so its centre is a mean and needn't be a level. Weight in a distant band can pull a mark far out, and the centre too.", "Densities of states are of both spins, and are converged to about 5%, except beside narrow peaks and in dips. Those at the Fermi level are averaged over about 0.1 eV, so beside a steep edge they take in its tail.", "The rest of the states lies in shells that aren't named, such as most elements' outer s, or in no orbital, as between the atoms. Most metals' empty p shells aren't projected on, so their neighbours' counts and shares take in part of that weight."], "structure": {"cell": {"a": 2.964, "b": 3.007, "c": 12.364}, "sites": [["V", "2a", 0, 0, 0], ["Ni", "4j", 0.5, 0, 0.1871], ["B", "4i", 0, 0, 0.4301], ["B", "4j", 0.5, 0, 0.3564]], "relaxed_in": "r²SCAN", "starting_structure": "a guess, made by putting other elements into another crystal's structure, and relaxing or resizing it with learned potentials"}, "values": {"filled_shells": {"V 3d": {"electrons_per_atom": 3.9, "centre_eV": -3.38, "lower_mark_eV": -8.2, "upper_mark_eV": -0.7}, "Ni 3d": {"electrons_per_atom": 8.7, "centre_eV": -3.07, "lower_mark_eV": -5.4, "upper_mark_eV": -1.4}, "B 2p": {"electrons_per_atom": 2.7, "centre_eV": -6.06, "lower_mark_eV": -10.8, "upper_mark_eV": -2.5}}, "states_at_the_fermi_level_per_eV_per_atom": 0.5, "mean_states_per_eV_per_atom_in_ranges_from_the_fermi_level": {"−1.5 to 0 eV": 0.31, "−0.3 to 0 eV": 0.35, "0 to 0.3 eV": 0.46, "0 to 1.5 eV": 0.47}, "shares_at_the_fermi_level_percent": {"Ni 3d": 49, "V 3d": 24, "B 2p": 22, "the rest": 4}, "states_at_the_fermi_level_per_eV_per_atom_of_its_element": {"V 3d": 0.86, "Ni 3d": 0.86, "B 2p": 0.19}}, "ground_state": {"method": "r²SCAN", "program": "our DFT code", "energy_above_hull_meV_per_atom": 0, "magnetic_order": "none"}, "notes_on_the_results": {"notes": ["Within 1.5 eV of the Fermi level the density of states, per eV and atom and averaged over about 0.1 eV, is highest (0.67) at +1.40 eV. Within 1.5 eV of the Fermi level it is lowest (0.22) at −0.60 eV."]}, "run_times": {"this_property": ["Our DFT code, r²SCAN single point with density of states (7 atoms, 12×12×12 k-mesh, 23×23×23 k-mesh for the density of states): 25 s on 16 vCPUs (AMD EPYC)."]}}